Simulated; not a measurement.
{"material": "Pnnm FeSe₂(101) on P6₃/mmc InGaO₃(11-20)", "family": "junctions of semiconductors and insulators", "design": {"substrate": "InGaO3", "film": "FeSe2", "fit": 1}, "method": "One abrupt interface between two stoichiometric slabs in vacuum, at 0 K, with the film strained to the substrate. Indices are on the axes of each space group's standard setting. Each crystal was relaxed beforehand in r²SCAN+rVV10 in VASP. The learned potential PET-MAD ranked its faces and endings, and with D3 chose the arrangement, and but for magnetic metals and some other magnets set the film's thinning and inner displacements and each slab's far face, which DFT holds as they are. r²SCAN+rVV10 in our DFT code (PAW, 480 eV, dipole correction) relaxed up to 6 Å on each side of the interface, and the same atoms of each slab alone, for up to three pairs of endings. The values are those of the pair with the highest work of separation less the cost of its two cuts, which is the potential's less what the bare slabs gain in DFT. Band edges are those of the unstrained bulk crystals in HSE06, plus any spin–orbit shift, lined up by the atoms' potentials in each slab's middle, and followed to the interface along any field there. The spin–orbit shifts of InGaO₃ and FeSe₂ are from r²SCAN in VASP.", "check_against_measurements": {"summary": "The valence offsets were compared with published measurements on 103 pairs, whatever face was measured, and the conduction offsets on 40, many of them derived from measured gaps. They were 0.91 and 0.93 eV off (root mean square). Half of the valence offsets were within 0.38 eV, but 19 missed by over 1 eV, and the worst by 3.9 eV. Sorted afterwards, those with a face that is said to be made neutral by a partly filled plane, or with a warning of a field, did no better than predicting no change, and those with a gap of over 6 eV were about 1.2 eV off. The work and the dipole are unchecked. About a fifth of the library was added after this comparison: most of its magnets, ordered alloys and semimetals, every crystal of over 24 atoms, and those with Pr, Nd or a noble gas.", "properties": {"valence offset": {"bar": "missed, with a mean error in a change of 0.92 eV, against a bar of 0.35 and 1.76 for predicting no change", "least_change_taken_as_resolved": "0.95 eV"}, "conduction offset": {"bar": "missed, with a mean error in a change of 0.70 eV, against a bar of 0.35 and 1.42 for predicting no change", "least_change_taken_as_resolved": "0.95 eV"}}}, "warnings": ["Nothing tests how far the two crystals would react in time, or whether this interface could be grown. Other faces, endings or oxygen contents can give very different values."], "caution": "Some of these results are doubtful; see the notes after them.", "substrate": {"formula": "InGaO3", "space_group": "P6_3/mmc", "lattice_lengths_A": [3.322, 3.322, 12.027], "face": "(11-20)", "cells_in_the_ending": 1, "outer_planes_before_relaxing": "In₂Ga₂O₆, In₂Ga₂O₆ at 1.7 Å", "on_the_relaxed_bare_face": "each element's outermost atom lies at a depth of 0.0 Å for O, 0.2 Å for In and 0.3 Å for Ga", "hse06_gap_eV": 3.29, "r2scan_rvv10_gap_without_spin_orbit_coupling_eV": 2.19, "spin_orbit_coupling_included": true, "bare_ionisation_energy_eV": 7.2, "bare_electron_affinity_eV": 3.91}, "film": {"formula": "FeSe2", "space_group": "Pnnm", "lattice_lengths_A": [4.77, 5.745, 3.572], "face": "(101)", "cells_in_the_ending": 1, "outer_planes_before_relaxing": "Se₂, Fe₂ at 0.6 Å, Se₂ at 1.2 Å, Se₂ at 2.9 Å", "on_the_relaxed_bare_face": "each element's outermost atom lies at a depth of 0.0 Å for Se and 0.7 Å for Fe", "note": "The lattice lengths are the unstrained crystal's, and the bare levels the strained film's.", "hse06_gap_eV": 1.55, "r2scan_rvv10_gap_without_spin_orbit_coupling_eV": 0.79, "spin_orbit_coupling_included": true, "bare_ionisation_energy_eV": 5.48, "bare_electron_affinity_eV": 3.93}, "fit": "2 cells of FeSe₂(101) on 1 of InGaO₃(11-20), with [010] along [1-100], in 69.2 Å² and 206 atoms; the film is strained by +0.9% and +0.1% in the plane and −0.1% along its normal", "values": {"valence_offset_eV": 1.54, "conduction_offset_eV": -0.19, "work_of_separation_J_per_m2": 0.82, "shortest_distance_across_A": 2.33, "interface_dipole_eV": -0.18, "alignment": "straddling (type I), with the lower conduction edge in FeSe₂ and the higher valence edge in FeSe₂"}, "standard_errors": {}, "definitions": {"valence_offset_eV": "The film's valence edge less the substrate's.", "conduction_offset_eV": "The film's conduction edge less the substrate's.", "work_of_separation_J_per_m2": "The energy to part the interface into two relaxed slabs, with the film still strained.", "shortest_distance_across_A": "The shortest distance between an atom of the substrate and one of the film.", "interface_dipole_eV": "How far joining raises the film's levels against the substrate's, from where a common vacuum level puts them."}, "search": ["the learned potential PET-MAD, with D3's dispersion, relaxed 32 placings, and has a work of separation of 0.82 J/m² for this one", "InGaO₃ ends, before relaxing and in one cell of its face, in In₂Ga₂O₆, In₂Ga₂O₆ at 1.7 Å", "FeSe₂ ends, before relaxing and in one cell of its face, in Se₂, Fe₂ at 0.6 Å, Se₂ at 1.2 Å, Se₂ at 2.9 Å"], "other_endings": [], "bonding": "shortest distance across 2.33 Å (Fe–O, the film's atom first); contacts within 1.17 times their covalent radii and 0.7 Å of both atoms' shortest: Se–Ga 2.9 per nm² at 2.52–2.58 Å, Se–In 2.9 per nm² at 2.59–2.66 Å", "structure": {"cell_A": [[5.753, 0.0, 0.0], [0.0, 12.027, 0.0], [0.0, 0.0, 53.76]], "symbols": "In In Ga Ga O O O O O O In In Ga Ga O O O O O O In In Ga Ga O O O O O O In In Ga Ga O O O O O O In In Ga Ga O O O O O O In In Ga Ga O O O O O O In In Ga Ga O O O O O O In In Ga Ga O O O O O O In In Ga Ga O O O O O O In In Ga Ga O O O O O O In In Ga Ga O O O O O O Se Se Fe Fe Se Se Se Se Fe Fe Se Se Se Se Fe Fe Se Se Se Se Fe Fe Se Se Se Se Fe Fe Se Se Se Se Fe Fe Se Se Se Se Fe Fe Se Se Se Se Fe Fe Se Se Se Se Fe Fe Se Se Se Se Fe Fe Se Se Se Se Fe Fe Se Se Se Se Fe Fe Se Se Se Se Fe Fe Se Se Se Se Fe Fe Se Se Se Se Fe Fe Se Se Se Se Fe Fe Se Se", "substrate_atoms": 110, "positions_from_the_learned_potential_A": [[5.73, 11.67, 7.2], [0.03, 5.65, 7.2], [4.19, 2.96, 7.28], [1.57, 8.97, 7.28], [0.24, 3.33, 7.1], [5.51, 9.35, 7.1], [4.14, 1.07, 7.04], [1.91, 10.85, 7.0], [1.61, 7.08, 7.04], [3.85, 4.84, 7.0], [2.87, 0.06, 8.62], [2.88, 6.08, 8.62], [1.09, 2.98, 8.73], [4.67, 9.0, 8.73], [2.98, 2.9, 8.74], [2.77, 8.91, 8.74], [0.97, 1.01, 8.64], [4.65, 10.97, 8.9], [4.79, 7.02, 8.64], [1.11, 4.96, 8.9], [5.74, 0.05, 10.41], [0.01, 6.07, 10.41], [3.88, 3.02, 10.43], [1.87, 9.03, 10.43], [0.05, 2.94, 10.37], [5.7, 8.95, 10.36], [3.82, 1.06, 10.41], [1.88, 10.99, 10.36], [1.93, 7.07, 10.41], [3.88, 4.97, 10.36], [2.88, 0.0, 12.05], [2.88, 6.01, 12.05], [0.96, 3.01, 12.05], [4.79, 9.02, 12.05], [2.88, 3.01, 12.05], [2.88, 9.02, 12.05], [0.96, 1.05, 12.05], [4.79, 10.98, 12.05], [4.79, 7.07, 12.05], [0.96, 4.96, 12.05], [5.75, 0.0, 13.71], [5.75, 6.01, 13.71], [3.84, 3.01, 13.71], [1.92, 9.02, 13.71], [5.75, 3.01, 13.71], [5.75, 9.02, 13.71], [3.84, 1.05, 13.71], [1.92, 10.98, 13.71], [1.92, 7.07, 13.71], [3.84, 4.96, 13.71], [2.88, 0.0, 15.37], [2.88, 6.01, 15.37], [0.96, 3.01, 15.37], [4.79, 9.02, 15.37], [2.88, 3.01, 15.37], [2.88, 9.02, 15.37], [0.96, 1.05, 15.37], [4.79, 10.98, 15.37], [4.79, 7.07, 15.37], [0.96, 4.96, 15.37], [5.75, 0.0, 17.03], [5.75, 6.01, 17.03], [3.84, 3.01, 17.03], [1.92, 9.02, 17.03], [5.75, 3.01, 17.03], [5.75, 9.02, 17.03], [3.84, 1.05, 17.03], [1.92, 10.98, 17.03], [1.92, 7.07, 17.03], [3.84, 4.96, 17.03], [2.88, 0.0, 18.69], [2.88, 6.01, 18.69], [0.96, 3.01, 18.69], [4.79, 9.02, 18.69], [2.88, 3.01, 18.69], [2.88, 9.02, 18.69], [0.96, 1.05, 18.69], [4.79, 10.98, 18.69], [4.79, 7.07, 18.69], [0.96, 4.96, 18.69], [5.75, 0.05, 20.31], [0.01, 6.03, 20.32], [3.86, 3.02, 20.35], [1.89, 9.04, 20.28], [0.03, 2.96, 20.38], [5.74, 8.99, 20.36], [3.82, 1.07, 20.34], [1.89, 11.02, 20.36], [1.9, 7.04, 20.3], [3.84, 4.96, 20.41], [2.88, 0.13, 22.07], [2.86, 6.12, 22.06], [0.99, 2.98, 22.1], [4.75, 9.02, 22.02], [2.95, 2.85, 22.08], [2.89, 8.91, 21.87], [0.9, 1.05, 22.11], [4.69, 10.99, 21.83], [4.81, 7.05, 22.05], [1.05, 4.9, 21.91], [5.7, 11.7, 23.51], [5.73, 5.76, 23.51], [3.98, 3.02, 23.65], [1.71, 9.04, 23.36], [0.08, 3.25, 23.81], [5.6, 9.37, 23.71], [4.01, 0.93, 23.95], [1.99, 10.88, 23.47], [1.61, 7.17, 23.43], [3.79, 5.01, 23.74], [5.46, 4.32, 46.76], [4.11, 1.31, 46.76], [3.43, 3.45, 46.05], [0.39, 6.46, 46.05], [1.24, 2.66, 45.68], [2.58, 5.67, 45.68], [5.46, 6.38, 43.92], [4.11, 3.37, 43.92], [3.35, 5.53, 43.37], [0.47, 2.52, 43.37], [1.23, 4.71, 42.76], [2.59, 1.7, 42.76], [5.47, 2.5, 41.12], [4.1, 5.51, 41.12], [3.35, 1.68, 40.51], [0.47, 4.69, 40.51], [1.22, 0.86, 39.9], [2.6, 3.87, 39.91], [5.47, 4.66, 38.26], [4.1, 1.66, 38.26], [3.35, 3.84, 37.66], [0.47, 0.84, 37.66], [1.22, 3.02, 37.05], [2.6, 6.03, 37.05], [5.47, 0.81, 35.41], [4.1, 3.82, 35.41], [3.35, 6.0, 34.8], [0.47, 3.0, 34.8], [1.22, 5.18, 34.19], [2.6, 2.18, 34.19], [5.47, 2.97, 32.55], [4.1, 5.98, 32.55], [3.35, 2.15, 31.94], [0.47, 5.16, 31.94], [1.22, 1.33, 31.33], [2.6, 4.34, 31.34], [5.47, 5.14, 29.7], [4.1, 2.13, 29.71], [3.35, 4.31, 29.1], [0.47, 1.31, 29.11], [1.21, 3.47, 28.51], [2.61, 0.48, 28.47], [5.47, 1.26, 26.87], [4.1, 4.26, 26.86], [3.3, 6.43, 26.37], [0.52, 3.44, 26.3], [1.23, 5.57, 25.83], [2.61, 2.67, 25.71], [5.46, 10.33, 46.76], [4.11, 7.33, 46.76], [3.43, 9.46, 46.05], [0.39, 0.44, 46.05], [1.24, 8.67, 45.68], [2.58, 11.68, 45.68], [5.46, 0.36, 43.92], [4.11, 9.39, 43.92], [3.35, 11.55, 43.37], [0.47, 8.54, 43.37], [1.23, 10.72, 42.76], [2.59, 7.71, 42.76], [5.47, 8.51, 41.12], [4.1, 11.52, 41.12], [3.35, 7.7, 40.51], [0.47, 10.7, 40.51], [1.22, 6.88, 39.9], [2.6, 9.88, 39.91], [5.47, 10.67, 38.26], [4.1, 7.67, 38.26], [3.35, 9.86, 37.66], [0.47, 6.85, 37.66], [1.22, 9.04, 37.05], [2.6, 0.02, 37.05], [5.47, 6.82, 35.41], [4.1, 9.83, 35.41], [3.35, 12.02, 34.8], [0.47, 9.01, 34.8], [1.22, 11.2, 34.19], [2.6, 8.19, 34.19], [5.47, 8.98, 32.55], [4.1, 11.99, 32.55], [3.35, 8.16, 31.94], [0.47, 11.17, 31.94], [1.22, 7.34, 31.33], [2.6, 10.35, 31.34], [5.46, 11.15, 29.69], [4.1, 8.16, 29.7], [3.34, 10.34, 29.06], [0.47, 7.33, 29.09], [1.21, 9.49, 28.49], [2.6, 6.49, 28.53], [5.46, 7.26, 26.84], [4.08, 10.28, 26.76], [3.33, 0.53, 26.22], [0.5, 9.44, 26.3], [1.21, 11.68, 25.78], [2.62, 8.59, 25.7]], "relaxed_positions_A": [[5.73, 11.67, 7.2], [0.03, 5.65, 7.2], [4.19, 2.96, 7.28], [1.57, 8.97, 7.28], [0.24, 3.33, 7.1], [5.51, 9.35, 7.1], [4.14, 1.07, 7.04], [1.91, 10.85, 7.0], [1.61, 7.08, 7.04], [3.85, 4.84, 7.0], [2.87, 0.06, 8.62], [2.88, 6.08, 8.62], [1.09, 2.98, 8.73], [4.67, 9.0, 8.73], [2.98, 2.9, 8.74], [2.77, 8.91, 8.74], [0.97, 1.01, 8.64], [4.65, 10.97, 8.9], [4.79, 7.02, 8.64], [1.11, 4.96, 8.9], [5.74, 0.05, 10.41], [0.01, 6.07, 10.41], [3.88, 3.02, 10.43], [1.87, 9.03, 10.43], [0.05, 2.94, 10.37], [5.7, 8.95, 10.36], [3.82, 1.06, 10.41], [1.88, 10.99, 10.36], [1.93, 7.07, 10.41], [3.88, 4.97, 10.36], [2.88, 0.0, 12.05], [2.88, 6.01, 12.05], [0.96, 3.01, 12.05], [4.79, 9.02, 12.05], [2.88, 3.01, 12.05], [2.88, 9.02, 12.05], [0.96, 1.05, 12.05], [4.79, 10.98, 12.05], [4.79, 7.07, 12.05], [0.96, 4.96, 12.05], [5.75, 0.0, 13.71], [5.75, 6.01, 13.71], [3.84, 3.01, 13.71], [1.92, 9.02, 13.71], [5.75, 3.01, 13.71], [5.75, 9.02, 13.71], [3.84, 1.05, 13.71], [1.92, 10.98, 13.71], [1.92, 7.07, 13.71], [3.84, 4.96, 13.71], [2.88, 0.0, 15.37], [2.88, 6.01, 15.37], [0.96, 3.01, 15.37], [4.79, 9.02, 15.37], [2.88, 3.01, 15.37], [2.88, 9.02, 15.37], [0.96, 1.05, 15.37], [4.79, 10.98, 15.37], [4.79, 7.07, 15.37], [0.96, 4.96, 15.37], [5.75, 0.0, 17.03], [5.75, 6.01, 17.03], [3.84, 3.01, 17.03], [1.92, 9.02, 17.03], [5.75, 3.01, 17.03], [5.75, 9.02, 17.03], [3.84, 1.05, 17.03], [1.92, 10.98, 17.03], [1.92, 7.07, 17.03], [3.84, 4.96, 17.03], [2.88, 0.0, 18.69], [2.88, 6.01, 18.69], [0.96, 3.01, 18.69], [4.79, 9.02, 18.69], [2.88, 3.01, 18.69], [2.88, 9.02, 18.69], [0.96, 1.05, 18.69], [4.79, 10.98, 18.69], [4.79, 7.07, 18.69], [0.96, 4.96, 18.69], [5.75, 0.05, 20.32], [0.01, 6.03, 20.33], [3.86, 3.02, 20.35], [1.89, 9.04, 20.29], [0.03, 2.95, 20.38], [5.74, 8.99, 20.37], [3.82, 1.07, 20.34], [1.89, 11.01, 20.36], [1.9, 7.05, 20.29], [3.84, 4.95, 20.4], [2.88, 0.13, 22.08], [2.86, 6.12, 22.05], [0.99, 2.97, 22.1], [4.74, 9.02, 22.02], [2.95, 2.83, 22.09], [2.89, 8.9, 21.87], [0.89, 1.05, 22.12], [4.68, 10.99, 21.85], [4.81, 7.05, 22.05], [1.05, 4.89, 21.91], [5.69, 11.7, 23.54], [5.73, 5.75, 23.51], [3.97, 3.01, 23.66], [1.7, 9.02, 23.35], [0.07, 3.25, 23.79], [5.59, 9.36, 23.72], [3.99, 0.92, 24.0], [1.97, 10.86, 23.45], [1.6, 7.17, 23.41], [3.77, 5.01, 23.75], [5.47, 4.36, 46.78], [4.11, 1.35, 46.78], [3.44, 3.49, 46.06], [0.39, 6.5, 46.06], [1.24, 2.7, 45.69], [2.59, 5.71, 45.69], [5.47, 6.42, 43.94], [4.11, 3.41, 43.94], [3.35, 5.57, 43.38], [0.47, 2.57, 43.38], [1.23, 4.75, 42.77], [2.59, 1.74, 42.77], [5.48, 2.54, 41.14], [4.1, 5.55, 41.14], [3.35, 1.72, 40.53], [0.48, 4.73, 40.53], [1.23, 0.9, 39.92], [2.6, 3.91, 39.92], [5.48, 4.7, 38.28], [4.1, 1.7, 38.28], [3.35, 3.88, 37.67], [0.48, 0.88, 37.67], [1.23, 3.06, 37.06], [2.6, 6.07, 37.07], [5.48, 0.85, 35.42], [4.1, 3.86, 35.42], [3.35, 6.05, 34.82], [0.48, 3.04, 34.82], [1.23, 5.22, 34.21], [2.6, 2.22, 34.21], [5.48, 3.01, 32.57], [4.1, 6.02, 32.57], [3.35, 2.19, 31.96], [0.48, 5.2, 31.96], [1.23, 1.37, 31.35], [2.6, 4.38, 31.35], [5.47, 5.18, 29.72], [4.1, 2.17, 29.72], [3.35, 4.36, 29.12], [0.47, 1.36, 29.12], [1.22, 3.51, 28.53], [2.62, 0.52, 28.47], [5.47, 1.3, 26.87], [4.11, 4.29, 26.88], [3.31, 6.45, 26.37], [0.51, 3.47, 26.34], [1.24, 5.57, 25.85], [2.58, 2.66, 25.73], [5.47, 10.37, 46.78], [4.11, 7.37, 46.78], [3.44, 9.5, 46.06], [0.39, 0.48, 46.06], [1.24, 8.72, 45.69], [2.59, 11.72, 45.69], [5.47, 0.4, 43.94], [4.11, 9.43, 43.94], [3.35, 11.59, 43.38], [0.47, 8.58, 43.38], [1.23, 10.76, 42.77], [2.59, 7.76, 42.77], [5.48, 8.55, 41.14], [4.1, 11.56, 41.14], [3.35, 7.74, 40.53], [0.48, 10.74, 40.53], [1.23, 6.92, 39.92], [2.6, 9.92, 39.92], [5.48, 10.71, 38.28], [4.1, 7.71, 38.28], [3.35, 9.9, 37.67], [0.48, 6.89, 37.67], [1.23, 9.08, 37.06], [2.6, 0.06, 37.07], [5.48, 6.86, 35.42], [4.1, 9.87, 35.42], [3.35, 12.06, 34.82], [0.48, 9.05, 34.82], [1.23, 11.24, 34.21], [2.6, 8.23, 34.21], [5.48, 9.02, 32.57], [4.1, 12.03, 32.57], [3.35, 8.21, 31.96], [0.48, 11.21, 31.96], [1.23, 7.38, 31.35], [2.6, 10.39, 31.35], [5.47, 11.19, 29.7], [4.11, 8.2, 29.71], [3.35, 10.38, 29.08], [0.48, 7.37, 29.11], [1.22, 9.53, 28.5], [2.61, 6.53, 28.54], [5.46, 7.3, 26.84], [4.1, 10.33, 26.77], [3.34, 0.56, 26.21], [0.51, 9.48, 26.33], [1.22, 11.69, 25.79], [2.62, 8.61, 25.72]], "largest_force_eV_per_A": 0.059}, "notes_on_the_results": {"warnings": ["The comparison with measurements had no search of the whole zone, and took every spin–orbit shift from r²SCAN, so it doesn't test how the edges of FeSe₂ are found here."]}, "run_times": ["structure search with the learned potential PET-MAD and D3 (206 atoms): 618 s on 16 vCPUs (AMD EPYC).", "r²SCAN+rVV10 potentials and edges of a bulk crystal in our DFT code, 2 runs (6 to 10 atoms): 6 s each on 16 vCPUs (AMD EPYC).", "HSE06 band edges of a bulk crystal in our DFT code, 2 runs (6 to 10 atoms): 8 to 12 s each on 16 vCPUs (AMD EPYC).", "r²SCAN+rVV10 relaxation of a slab in our DFT code, 3 runs (96 to 206 atoms): 81 to 1,794 s each on 16 vCPUs (AMD EPYC, Intel Xeon).", "r²SCAN+rVV10 single point of a slab in our DFT code, 3 runs (96 to 206 atoms): 66 to 575 s each on 16 vCPUs (Intel Xeon).", "HSE06 band edges of InGaO₃, at listed points and over the zone, in our DFT code (10 atoms): 13 s on 16 vCPUs (AMD EPYC).", "HSE06 band edges of FeSe₂, at listed points and over the zone, in our DFT code (6 atoms): 11 s on 16 vCPUs (AMD EPYC)."]}